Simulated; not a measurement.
{"subject": "Diffusion of C along the coherent interface of Cu(111) with two sheets of h-BN", "series": ["Solutes and the host's own atoms diffusing along the coherent interface of Cu(111) with two sheets of h-BN, in which the moving element changes", "Diffusion of C along interfaces of Cu (fcc), in which the liner or cap changes"], "method": "Plane-wave PAW r²SCAN+rVV10, at a cutoff of 510 eV, with no spin–orbit coupling, zero-point energy, tunnelling or entropy. The periodic cell has 132 sites and one defect, 8.7 Å from its images. Its size is fixed, as are the atoms at its second interface, 15.4 Å away through the Cu and 6.4 Å on the other side. The sheets were kept from sliding as a whole. The perfect crystal's cell has 108 sites, and meshes that are about as dense. A learned potential proposed the defect's forms and the hops between them, some of several atoms at once, from 4.5 Å into the Cu, where heights are negative, to 1.0 Å beyond the interface. The guest wasn't tried on the sites of the BN or inside that, where it may lie lower. An optimiser of ours then relaxed on r²SCAN+rVV10's forces the forms that might be lowest, and the forms and saddles of the lowest routes, aiming at 0.03 eV/Å, on 6 k-points and with a Gaussian smearing of 0.25 eV. Those runs had no spin. Hops in which atoms pass from site to site in a ring round the cell were left out. Each relaxed hop was traced from end to end, in steps that move no atom by more than about 1 Å, so a short one may have no points but its ends and its top. No frequencies were calculated. Each energy is a single point on 37 k-points, with a search for lower electronic states, extrapolated from a smearing of 0.15 eV. There the program solves a few k-points and interpolates to the rest, and the search's trials take a coarser mesh. The other methods are such single points on r²SCAN+rVV10's deciding structures, on 37 k-points, scaled to their own volume of Cu: rev-vdW-DF2 (480 eV, lengths × 1.0138) and RPBE+D4 (480 eV, lengths × 0.998). Lengths, charges and moments are r²SCAN+rVV10's. A route is a chain of hops that carries C on without end, at least partly along the named direction, and its migration barrier is its highest point over that defect's lowest form. Each activation energy counts from the lowest state in its own cell, so where the interface binds the mover it can have a higher one than the crystal and still carry more. An activation energy adds the cost of forming that defect from the lowest state of C in the same cell, with the host's atoms taken from or given to the perfect crystal. C was made to travel only as an interstitial.", "known_errors": "In random cases without a gap, a second search, twice as hard and on another potential, changed the easiest direction's value by 0.03 eV on average (2% of the mean value), and by over 0.1 eV in 4 of 32, and the other direction's by 0.02 eV on average (1% of the mean value), and by over 0.1 eV in 3 of 32. In tests, mostly of metals' grain boundaries, a new search in a cell of about twice the area changed the easiest direction's value by 0.15 eV on average (8% of the mean value), and by over 0.1 eV in 7 of 12, and the other direction's by 0.13 eV on average (6% of the mean value), and by over 0.1 eV in 3 of 11. One ordered boundary or interface at 0 K isn't a real one, which is more disordered and has many routes.", "lab_check": "This sort missed its lab check, of activation energies along wires' interfaces. Differences between liners or caps were off by 0.39 eV, or 128% of their measured size. Real liners and caps are often amorphous, and ours are crystals.", "clean_interface": {"method": "r²SCAN+rVV10", "surface_cells_of_wire_and_partner": [1, 1], "angle_between_their_shortest_lattice_vectors_deg": 0.0, "wire_strain_percent": 0, "partner_principal_strains_percent": [0.7, 0.7], "wire_thickness_A": 15.4, "partner_thickness_A": 6.4, "wire_atoms_in_a_full_layer": 12, "wire_atoms_added_at_the_interface": 0, "wires_outer_layers": [{"atoms": 12, "spacing_from_the_partners_first_layer_A": 3.12}], "pairs_across_the_interface": {"Cu-B": {"shortest_A": 3.44}, "Cu-N": {"shortest_A": 3.13}}, "work_of_separation_J_m2": 0.53, "work_of_parting_one_layer_within_the_wire_J_m2": 3.28, "found_by": "learned potentials' searches over translations and the number of the wire's atoms, with the lowest forms relaxed in r²SCAN+rVV10. The orientation and termination were chosen, and the interface was kept sharp."}, "in_the_perfect_crystal": [{"defect": "C on a site", "searched": {"PET-MAD": {"starts": 5, "forms": 1}, "r²SCAN+rVV10": {"forms": 1}}, "forms": [{"form": "A", "C": {"neighbours_A": {"Cu": [1.89, 1.89, 1.89, 1.89, 2.08]}, "next_atom_beyond_those_A": 2.9, "Voronoi_volume_A3": 9.7, "from_the_nearest_Cu_site_A": 1.48, "Bader_charge_e": -0.88}, "over_the_lowest_form_eV": {"r²SCAN+rVV10": 0.0}}], "lowest_form_over_the_lowest_state_of_C_here_eV": {"r²SCAN+rVV10": 1.06, "rev-vdW-DF2": 1.0, "RPBE+D4": 1.38}}, {"defect": "C as an interstitial", "searched": {"PET-MAD": {"starts": 19, "forms": 1, "paths": 3}, "r²SCAN+rVV10": {"forms": 1, "paths": 1}}, "forms": [{"form": "A", "C": {"neighbours_A": {"Cu": [1.9, 1.9, 1.9, 1.9, 1.9, 1.9]}, "next_atom_beyond_those_A": 3.12, "Voronoi_volume_A3": 6.9, "Bader_charge_e": -1.0}, "over_the_lowest_form_eV": {"r²SCAN+rVV10": 0.0}}], "lowest_form_over_the_lowest_state_of_C_here_eV": {"r²SCAN+rVV10": 0.0, "rev-vdW-DF2": 0.0, "RPBE+D4": 0.0}, "main_hops": [{"hop": 1, "between_forms": ["A", "A"], "atoms_that_move_A": [["C", 2.52]], "C_at_the_top": {"neighbours_A": {"Cu": [1.77, 1.77, 2.07, 2.07, 2.07, 2.08]}, "next_atom_beyond_those_A": 2.86, "Voronoi_volume_A3": 7.6, "Bader_charge_e": -0.94}, "top_over_its_two_ends_eV": {"r²SCAN+rVV10": [1.18, 1.18]}, "top_over_the_lowest_form_eV": {"r²SCAN+rVV10": 1.18}}], "lowest_route_in_any_direction": {"hops_in_a_repeat": 1, "repeat_A": 2.52, "highest_hop": 1, "migration_barrier_eV": {"r²SCAN+rVV10": 1.18, "rev-vdW-DF2": 1.08, "RPBE+D4": 1.23}}}], "at_the_interface": [{"defect": "C on a site", "searched": {"PET-MAD": {"starts": 10, "forms": 3}, "r²SCAN+rVV10": {"forms": 1}}, "forms": [{"form": "A", "C": {"height_A": -1.96, "neighbours_A": {"Cu": [1.93, 2.01, 2.03, 2.08, 2.17]}, "next_atom_beyond_those_A": 2.64, "Voronoi_volume_A3": 11.6, "from_the_nearest_Cu_site_A": 0.86, "Bader_charge_e": -0.91}, "over_the_lowest_form_eV": {"r²SCAN+rVV10": 0.0}}], "lowest_form_over_the_lowest_state_of_C_here_eV": {"r²SCAN+rVV10": 0.64, "rev-vdW-DF2": 0.7, "RPBE+D4": 0.65}}, {"defect": "C as an interstitial", "searched": {"PET-MAD": {"starts": 71, "forms": 8, "paths": 58}, "r²SCAN+rVV10": {"forms": 1, "paths": 1, "further_tops_looked_at": 5}}, "forms": [{"form": "A", "C": {"height_A": -2.28, "neighbours_A": {"Cu": [1.87, 1.87, 1.87, 1.98, 1.98, 1.98]}, "next_atom_beyond_those_A": 3.01, "Voronoi_volume_A3": 7.2, "Bader_charge_e": -1.0}, "over_the_lowest_form_eV": {"r²SCAN+rVV10": 0.0}}], "lowest_form_over_the_lowest_state_of_C_here_eV": {"r²SCAN+rVV10": 0.0, "rev-vdW-DF2": 0.0, "RPBE+D4": 0.0}, "main_hops": [{"hop": 1, "between_forms": ["A", "A"], "atoms_that_move_A": [["C", 2.52]], "C_at_the_top": {"height_A": -2.19, "neighbours_A": {"Cu": [1.81, 1.9, 2.05, 2.05, 2.16, 2.16]}, "next_atom_beyond_those_A": 2.7, "Voronoi_volume_A3": 8.2, "Bader_charge_e": -0.96}, "top_over_its_two_ends_eV": {"r²SCAN+rVV10": [0.31, 0.31]}, "top_over_the_lowest_form_eV": {"r²SCAN+rVV10": 0.31}}], "lowest_route_along_[-101]": {"hops_in_a_repeat": 1, "repeat_A": {"[-101]": 1.26, "[1-21]": 2.18}, "highest_hop": 1, "migration_barrier_eV": {"r²SCAN+rVV10": 0.31, "rev-vdW-DF2": 0.33, "RPBE+D4": 0.22}}, "lowest_route_along_[1-21]": {"hops_in_a_repeat": 1, "repeat_A": {"[-101]": 1.26, "[1-21]": 2.18}, "highest_hop": 1, "migration_barrier_eV": {"r²SCAN+rVV10": 0.31, "rev-vdW-DF2": 0.33, "RPBE+D4": 0.22}}}], "result": {"in the perfect crystal": {"carried_in_r²SCAN+rVV10_by": "C as an interstitial", "activation_energy_eV": {"r²SCAN+rVV10": 1.18, "rev-vdW-DF2": 1.08, "RPBE+D4": 1.23}}, "along [-101]": {"carried_in_r²SCAN+rVV10_by": "C as an interstitial", "activation_energy_eV": {"r²SCAN+rVV10": 0.31, "rev-vdW-DF2": 0.33, "RPBE+D4": 0.22}}, "along [1-21]": {"carried_in_r²SCAN+rVV10_by": "C as an interstitial", "activation_energy_eV": {"r²SCAN+rVV10": 0.31, "rev-vdW-DF2": 0.33, "RPBE+D4": 0.22}}, "segregation_energy_eV_negative_if_bound": {"r²SCAN+rVV10": -0.27, "rev-vdW-DF2": -0.21, "RPBE+D4": -0.34}, "easiest_top_over_the_lowest_state_in_the_perfect_crystal_eV": {"r²SCAN+rVV10": 0.04, "rev-vdW-DF2": 0.12, "RPBE+D4": -0.12}, "easiest_direction_less_the_perfect_crystal_eV": {"r²SCAN+rVV10": -0.88, "rev-vdW-DF2": -0.75, "RPBE+D4": -1.01}, "agreement": "The methods agree on the sign. In r²SCAN+rVV10, rev-vdW-DF2 and RPBE+D4 the activation energy is lower along the interface. They span 0.26 eV, or 26% of the largest.", "with_the_segregation_energy_counted": {"about": "That difference plus the segregation energy is the change in the activation energy of the flux of C, while it's dilute and in equilibrium with the perfect crystal. A strongly bound one soon fills its sites, and then gains less.", "easiest_direction_less_the_perfect_crystal_eV": {"r²SCAN+rVV10": -1.14, "rev-vdW-DF2": -0.96, "RPBE+D4": -1.35}, "agreement": "The methods agree on the sign. In r²SCAN+rVV10, rev-vdW-DF2 and RPBE+D4 that flux has a lower activation energy along the interface. They span 0.39 eV, or 29% of the largest."}, "log10_rates": {"about": "The common logarithm of (kT/h) exp(−E/kT), per second, with that activation energy as E. The prefactor is assumed, and entropies and correlation are left out, so it may be off by a few powers of ten.", "at_100_C": {"easiest direction": {"r²SCAN+rVV10": 8.7, "rev-vdW-DF2": 8.4, "RPBE+D4": 9.9, "spread": 1.5}, "perfect crystal": {"r²SCAN+rVV10": -3.0, "rev-vdW-DF2": -1.7, "RPBE+D4": -3.7, "spread": 2.0}}, "at_400_C": {"easiest direction": {"r²SCAN+rVV10": 10.8, "rev-vdW-DF2": 10.7, "RPBE+D4": 11.5, "spread": 0.8}, "perfect crystal": {"r²SCAN+rVV10": 4.3, "rev-vdW-DF2": 5.1, "RPBE+D4": 3.9, "spread": 1.2}}}}, "structures": {"of": "C as an interstitial, at the interface, relaxed in r²SCAN+rVV10", "cell_A": [[7.5523, 4.3603, 0.0], [-7.5523, 4.3603, 0.0], [-1.2587, 0.7267, 21.7757]], "interface_at_z_A": 10.89, "symbols": "Cu B N Cu B N Cu B N Cu B N Cu B N Cu B N Cu B N Cu B N Cu B N Cu B N Cu B N Cu B N Cu Cu Cu Cu Cu B N Cu Cu Cu Cu Cu Cu B N Cu Cu Cu Cu Cu Cu B N Cu Cu Cu Cu Cu Cu B N Cu Cu Cu Cu Cu Cu B N Cu Cu Cu Cu Cu Cu B N Cu Cu Cu Cu Cu Cu B N Cu Cu Cu Cu Cu Cu B N Cu Cu Cu Cu Cu Cu B N Cu Cu Cu Cu Cu Cu B N Cu Cu Cu Cu Cu Cu B N Cu Cu Cu Cu Cu Cu B N Cu C", "lowest_form_A": [[-2.49, 2.89, 18.84], [-5.01, 4.34, 15.72], [-2.49, 2.89, 15.72], [-3.75, 5.07, 18.84], [-6.27, 6.52, 15.72], [-3.75, 5.07, 15.72], [1.28, 0.71, 18.84], [-1.23, 2.16, 15.72], [1.28, 0.71, 15.72], [0.03, 2.89, 18.84], [-2.49, 4.34, 15.72], [0.03, 2.89, 15.72], [-1.23, 5.07, 18.84], [-3.75, 6.52, 15.72], [-1.23, 5.07, 15.72], [2.54, 2.89, 18.84], [0.03, 4.34, 15.72], [2.54, 2.89, 15.72], [1.28, 5.07, 18.84], [-1.23, 6.52, 15.72], [1.28, 5.07, 15.72], [0.03, 7.25, 18.84], [-2.49, 8.7, 15.72], [0.03, 7.25, 15.72], [5.06, 2.89, 18.84], [2.54, 4.34, 15.72], [5.06, 2.89, 15.72], [3.8, 5.07, 18.84], [1.28, 6.52, 15.72], [3.8, 5.07, 15.72], [2.54, 7.25, 18.84], [0.03, 8.7, 15.72], [2.54, 7.25, 15.72], [6.32, 5.07, 18.84], [3.8, 6.52, 15.72], [6.32, 5.07, 15.72], [-5.01, 4.34, 20.87], [-2.49, 2.89, 1.14], [-5.01, 4.34, 3.2], [-3.75, 3.61, 5.26], [-2.49, 2.88, 7.3], [-2.49, 2.89, 12.5], [-5.0, 4.34, 12.51], [-5.02, 4.29, 9.35], [-6.27, 6.52, 20.87], [-3.75, 5.07, 1.14], [-6.27, 6.52, 3.19], [-5.01, 5.79, 5.24], [-3.75, 5.04, 7.31], [-3.75, 5.07, 12.49], [-6.26, 6.52, 12.5], [-6.28, 6.52, 9.36], [-1.23, 2.16, 20.87], [1.28, 0.71, 1.14], [-1.23, 2.16, 3.2], [0.03, 1.44, 5.26], [1.3, 0.71, 7.3], [1.29, 0.71, 12.5], [-1.23, 2.16, 12.51], [-1.19, 2.2, 9.35], [-2.49, 4.34, 20.87], [0.02, 2.89, 1.14], [-2.5, 4.34, 3.2], [-1.23, 3.62, 5.25], [0.03, 2.9, 7.3], [0.03, 2.89, 12.5], [-2.49, 4.34, 12.51], [-2.49, 4.29, 9.35], [-3.75, 6.52, 20.87], [-1.24, 5.07, 1.14], [-3.75, 6.52, 3.18], [-2.49, 5.79, 5.24], [-1.25, 5.07, 7.3], [-1.23, 5.07, 12.5], [-3.75, 6.52, 12.48], [-3.75, 6.34, 9.5], [0.02, 4.34, 20.87], [2.54, 2.89, 1.14], [0.02, 4.35, 3.2], [1.28, 3.62, 5.24], [2.52, 2.88, 7.29], [2.55, 2.89, 12.48], [0.03, 4.34, 12.51], [-0.02, 4.37, 9.35], [-1.23, 6.52, 20.87], [1.28, 5.07, 1.14], [-1.24, 6.52, 3.19], [0.02, 5.8, 5.26], [1.26, 5.08, 7.31], [1.29, 5.07, 12.49], [-1.23, 6.52, 12.5], [-1.23, 6.52, 9.36], [-2.49, 8.7, 20.87], [0.02, 7.25, 1.14], [-2.49, 8.71, 3.18], [-1.23, 7.98, 5.24], [0.02, 7.26, 7.3], [0.03, 7.25, 12.5], [-2.49, 8.7, 12.48], [-2.33, 8.8, 9.5], [2.54, 4.34, 20.87], [5.06, 2.89, 1.14], [2.54, 4.34, 3.18], [3.8, 3.62, 5.22], [5.07, 2.88, 7.28], [5.07, 2.89, 12.48], [2.55, 4.34, 12.48], [2.38, 4.44, 9.5], [1.28, 6.52, 20.87], [3.8, 5.07, 1.14], [1.28, 6.52, 3.2], [2.54, 5.8, 5.24], [3.8, 5.09, 7.29], [3.81, 5.07, 12.48], [1.29, 6.52, 12.51], [1.24, 6.55, 9.35], [0.03, 8.7, 20.87], [2.54, 7.25, 1.14], [0.03, 8.71, 3.2], [1.28, 7.98, 5.25], [2.53, 7.24, 7.3], [2.55, 7.25, 12.5], [0.03, 8.7, 12.51], [0.07, 8.73, 9.35], [3.8, 6.52, 20.87], [6.32, 5.07, 1.14], [3.8, 6.52, 3.19], [5.06, 5.8, 5.24], [6.34, 5.08, 7.31], [6.33, 5.07, 12.49], [3.81, 6.52, 12.5], [3.8, 6.54, 9.36], [3.8, 3.62, 8.61]], "top_of_the_easiest_route_A": [[-2.49, 2.89, 18.84], [-5.01, 4.34, 15.72], [-2.49, 2.89, 15.72], [-3.75, 5.07, 18.84], [-6.27, 6.52, 15.72], [-3.75, 5.07, 15.72], [1.28, 0.71, 18.84], [-1.23, 2.16, 15.72], [1.28, 0.71, 15.72], [0.03, 2.89, 18.84], [-2.49, 4.34, 15.72], [0.03, 2.89, 15.72], [-1.23, 5.07, 18.84], [-3.75, 6.52, 15.72], [-1.23, 5.07, 15.72], [2.54, 2.89, 18.84], [0.03, 4.34, 15.72], [2.54, 2.89, 15.72], [1.28, 5.07, 18.84], [-1.23, 6.52, 15.72], [1.28, 5.07, 15.72], [0.03, 7.25, 18.84], [-2.49, 8.7, 15.72], [0.03, 7.25, 15.72], [5.06, 2.89, 18.84], [2.54, 4.34, 15.72], [5.06, 2.89, 15.72], [3.8, 5.07, 18.84], [1.28, 6.52, 15.72], [3.8, 5.07, 15.72], [2.54, 7.25, 18.84], [0.03, 8.7, 15.72], [2.54, 7.25, 15.72], [6.32, 5.07, 18.84], [3.8, 6.52, 15.72], [6.32, 5.07, 15.72], [-5.03, 4.35, 20.86], [-2.52, 2.92, 1.13], [-5.07, 4.37, 3.19], [-3.82, 3.66, 5.24], [-2.54, 2.97, 7.26], [-2.49, 2.89, 12.51], [-5.01, 4.34, 12.52], [-5.03, 4.34, 9.34], [-6.28, 6.53, 20.87], [-3.79, 5.09, 1.14], [-6.33, 6.55, 3.2], [-5.09, 5.82, 5.25], [-3.82, 5.12, 7.32], [-3.75, 5.06, 12.51], [-6.26, 6.52, 12.52], [-6.29, 6.54, 9.34], [-1.25, 2.17, 20.87], [1.24, 0.73, 1.14], [-1.28, 2.21, 3.18], [-0.06, 1.48, 5.29], [1.18, 0.74, 7.32], [1.29, 0.71, 12.52], [-1.23, 2.16, 12.53], [-1.24, 2.18, 9.39], [-2.51, 4.36, 20.87], [-0.01, 2.92, 1.14], [-2.55, 4.38, 3.2], [-1.29, 3.67, 5.25], [-0.06, 2.93, 7.32], [0.03, 2.89, 12.52], [-2.49, 4.34, 12.52], [-2.52, 4.35, 9.34], [-3.77, 6.53, 20.87], [-1.27, 5.1, 1.14], [-3.81, 6.54, 3.18], [-2.57, 5.85, 5.29], [-1.31, 5.15, 7.32], [-1.23, 5.06, 12.52], [-3.75, 6.52, 12.53], [-3.77, 6.52, 9.39], [0.01, 4.35, 20.86], [2.5, 2.9, 1.13], [-0.03, 4.39, 3.19], [1.21, 3.66, 5.24], [2.45, 2.89, 7.26], [2.54, 2.89, 12.51], [0.03, 4.34, 12.52], [0.02, 4.36, 9.34], [-1.25, 6.54, 20.87], [1.24, 5.1, 1.13], [-1.3, 6.56, 3.2], [-0.06, 5.85, 5.24], [1.2, 5.11, 7.27], [1.28, 5.07, 12.51], [-1.23, 6.52, 12.54], [-1.24, 6.53, 9.38], [-2.51, 8.72, 20.86], [-0.02, 7.28, 1.13], [-2.55, 8.74, 3.17], [-1.32, 8.03, 5.27], [-0.06, 7.3, 7.31], [0.03, 7.25, 12.53], [-2.48, 8.7, 12.42], [-2.4, 8.65, 10.34], [2.52, 4.35, 20.86], [5.02, 2.91, 1.14], [2.48, 4.37, 3.16], [3.72, 3.64, 5.19], [4.95, 3.0, 7.39], [5.07, 2.86, 12.5], [2.54, 4.34, 12.52], [2.57, 4.34, 9.26], [1.26, 6.54, 20.86], [3.76, 5.09, 1.12], [1.21, 6.57, 3.16], [2.44, 5.86, 5.16], [3.65, 5.16, 7.08], [3.79, 5.08, 12.49], [1.29, 6.52, 12.52], [1.26, 6.54, 9.32], [0.0, 8.72, 20.87], [2.5, 7.27, 1.13], [-0.04, 8.74, 3.2], [1.2, 8.02, 5.24], [2.46, 7.31, 7.27], [2.54, 7.25, 12.51], [0.03, 8.7, 12.54], [0.02, 8.71, 9.38], [3.78, 6.54, 20.86], [6.28, 5.1, 1.14], [3.74, 6.56, 3.16], [5.0, 5.86, 5.19], [6.17, 5.11, 7.39], [6.34, 5.08, 12.5], [3.8, 6.52, 12.52], [3.82, 6.5, 9.26], [4.51, 4.66, 8.7]]}, "run_times": ["r²SCAN+rVV10 stresses of the perfect crystal, for its lattice, in the DFT code (1 atoms): 5 s on 16 vCPUs (AMD EPYC).", "search for forms and paths on the learned potential PET-MAD, 10 runs (108 to 133 atoms): 2 to 421 s each on 8 vCPUs (AMD EPYC, Intel Xeon).", "search for forms and paths on the learned potential PET-MAD (133 atoms): 1,073 s on 16 vCPUs (AMD EPYC).", "force constants on the learned potential PET-MAD, from which DFT's optimiser starts, 4 runs (132 to 133 atoms): 36 to 95 s each on 8 vCPUs (AMD EPYC, Intel Xeon).", "r²SCAN+rVV10 relaxations of forms, paths and saddles in the DFT code, 6 runs (132 to 133 atoms): 10 to 56 s each on one H100.", "r²SCAN+rVV10 single point, with a search for lower electronic states, in the DFT code, 6 runs (108 to 133 atoms): 35 to 50 s each on one H100.", "rev-vdW-DF2 stresses of the perfect crystal, for its lattice, in the DFT code (1 atoms): 6 s on 16 vCPUs (AMD EPYC).", "rev-vdW-DF2 single point, with a search for lower electronic states, in the DFT code, 6 runs (108 to 133 atoms): 23 to 29 s each on one H100.", "RPBE+D4 stresses of the perfect crystal, for its lattice, in the DFT code (1 atoms): 6 s on 16 vCPUs (AMD EPYC).", "RPBE+D4 single point, with a search for lower electronic states, in the DFT code, 6 runs (108 to 133 atoms): 22 to 25 s each on one H100.", "r²SCAN+rVV10 single point, with a search for lower electronic states, in the DFT code, 2 runs (108 to 132 atoms): 32 to 35 s each on one H200.", "rev-vdW-DF2 single point, with a search for lower electronic states, in the DFT code, 2 runs (108 to 132 atoms): 24 s each on one H200.", "RPBE+D4 single point, with a search for lower electronic states, in the DFT code, 2 runs (108 to 132 atoms): 24 to 27 s each on one H200.", "r²SCAN+rVV10 relaxations of forms, paths and saddles in the DFT code, 3 runs (108 to 109 atoms): 274 to 468 s each on 8 vCPUs (AMD EPYC 9755)."]}